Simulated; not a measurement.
{"series": "Local modes of Mg_Al–H_i(0) across hosts", "what_changes": "the host", "about": "These values are gathered from the members' own records, and the series may have further members that aren't given here. A pair of members is compared in the methods that have both. The methods disagree on it if two put it in opposite orders, each by more than any stated margin, and it's otherwise too close to tell if one is within that margin. Signs are counted likewise. A percentage is null where the mean size is within the margin. Agreement between methods doesn't show that they're right.", "quantities": [{"quantity": "the harmonic wavenumber of the highest local vibrational mode of the defect's light atoms and their neighbours, in cm⁻¹", "methods_and_checks": ["Plane-wave PAW DFT in VASP, by finite displacements, in cells of 64 to 224 sites. Each method relaxes the defect itself, on one fixed lattice. A mode counts as local only outside the host's phonon bands, so a defect with none may still vibrate faster than one whose mode lies in a gap between them. Another method's value is for the mode that is highest in r²SCAN, though it may not be that method's own highest. It's r²SCAN's value times their ratio, which may be from a smaller cell or fewer k-points. A small v is a vacancy. For modes of H, r²SCAN passed a check against 43 measured lines, mostly stretches, in Si, Ge, III–V and II–VI compounds and oxides. Taking the anharmonic fundamental where one is given, it was 3.3% off on average and 12% at worst, and its changes between defects in one host were 15% off, with the right sign in all 61 that were over 3%. Ten of those stretches have only a harmonic value, which was 5% too high on average. With the same anharmonic shifts, HSE06 was about 4% off (mostly too high), PBEsol 6% (mostly too low) and RPBE 3%."], "members": [{"member": "rhombohedral LaAlO₃", "note": "In r²SCAN it lies 311% above the host's phonon bands. The light atom with the largest share is H (93%), which is nearest to O at 0.99 Å and Mg at 1.89 Å. It's sensitive to the cell's size.", "r²SCAN": 3150.0, "PBEsol": 2845.0, "RPBE": 3053.0}, {"member": "wurtzite AlN", "note": "In r²SCAN it lies 261% above the host's phonon bands. The light atom with the largest share is H (94%), which is nearest to N at 1.03 Å.", "r²SCAN": 3245.0, "HSE06": 3280.0, "PBEsol": 3064.0, "RPBE": 3143.0}, {"member": "α-Al₂O₃", "note": "In r²SCAN it lies 252% above the host's phonon bands. The light atom with the largest share is H (94%), which is nearest to O at 1.00 Å and Mg at 1.97 Å.", "r²SCAN": 3090.0, "HSE06": 3191.0, "PBEsol": 2779.0, "RPBE": 2973.0}, {"member": "θ-Al₂O₃", "note": "In r²SCAN it lies 245% above the host's phonon bands. The light atom with the largest share is H (94%), which is nearest to O at 0.99 Å.", "r²SCAN": 3297.0, "HSE06": 3387.0, "PBEsol": 2872.0, "RPBE": 3101.0}], "agreement": {"margin": 10.0, "all methods": {"on_each_member's_sign": {"agree": 4, "disagree": 0}, "on_each_pair's_order": {"agree": 5, "disagree": 1}}, "PBEsol against r²SCAN": {"on_each_member's_sign": {"agree": 4, "disagree": 0}, "on_each_pair's_order": {"agree": 5, "disagree": 1}, "mean_difference": -306.0, "mean_absolute_difference_as_percent_of_the_mean_size": 9.6, "mean_absolute_difference_in_changes_between_members_as_percent_of_their_mean_size": 103.1}, "RPBE against r²SCAN": {"on_each_member's_sign": {"agree": 4, "disagree": 0}, "on_each_pair's_order": {"agree": 5, "disagree": 1}, "mean_difference": -128.0, "mean_absolute_difference_as_percent_of_the_mean_size": 4.0, "mean_absolute_difference_in_changes_between_members_as_percent_of_their_mean_size": 43.6}, "HSE06 against r²SCAN": {"on_each_member's_sign": {"agree": 3, "disagree": 0}, "on_each_pair's_order": {"agree": 3, "disagree": 0}, "mean_difference": 75.3, "mean_absolute_difference_as_percent_of_the_mean_size": 2.3, "mean_absolute_difference_in_changes_between_members_as_percent_of_their_mean_size": 31.9}}}]}